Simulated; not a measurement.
{"formula": "V12RhPt3", "space_group": "Pmmm", "property": "plasma frequency and Fermi velocity", "method": {"name": "r²SCAN", "program": "The DFT code and BoltzTraP2 26.3.1", "known_error": "In our tests on 28 metals, its plasma frequencies missed the measured ones by 13% in the median and were mostly too high, most of all in the magnets Fe and FeSn, at 1.7 and 2.6 times the measured."}, "notes": ["BoltzTraP2 interpolated the bands from 2940 irreducible k-points. The sums over the Fermi surface are at 300 K, without spin–orbit coupling. The plasma frequency is Drude's, unscreened. All electrons are taken to have one mean free path λ, which isn't calculated. Correlations that make electrons heavier are left out.", "These are the figures of the magnetic order that is given, and can change much with that order.", "The remaining notes are on the crystal's structure and ground state.", "r²SCAN can give a metal moments that are too large, or that the real one lacks, and can choose the wrong order."], "values": {"plasma_frequency_eV": 2.61, "rms_fermi_velocity_1e5_m_per_s": 1.81, "resistivity_times_mean_free_path_1e-16_ohm_m2": 14.9, "lowest_plasma_frequency_eV": 2.27, "highest_plasma_frequency_eV": 2.86, "resistivity_times_mean_free_path_along_best_axis_1e-16_ohm_m2": 12.6, "resistivity_times_mean_free_path_along_worst_axis_1e-16_ohm_m2": 18.3}, "structure": {"cell": {"a": 4.78, "b": 4.779, "c": 9.561}, "sites": [["V", "2i", 0.2519, 0, 0], ["V", "2j", 0.2495, 0, 0.5], ["V", "2r", 0, 0.5, 0.1238], ["V", "2r", 0, 0.5, 0.3734], ["V", "4v", 0.5, 0.2526, 0.2482], ["Rh", "1f", 0.5, 0.5, 0], ["Pt", "1h", 0.5, 0.5, 0.5], ["Pt", "2q", 0, 0, 0.249]], "relaxed_in": "r²SCAN", "starting_structure": "a guess, made by putting other elements into another crystal's structure, and relaxing or resizing it with learned potentials"}, "ground_state": {"method": "r²SCAN", "program": "dft", "energy_above_hull_meV_per_atom": 3, "magnetic_order": "antiferromagnetic"}, "notes_on_the_results": {"notes": ["The plasma frequency is 2.86 eV along b, 2.65 along c and 2.27 along a, with a root mean square of 2.61. On their own k-mesh, these sums have 1.09 states per eV and atom at the Fermi level.", "The resistivity times λ is 12.6 × 10⁻¹⁶ Ω m² along b, 14.9 along c and 18.3 along a, with a harmonic mean of 14.9."]}, "run_times": {"this_property": ["r²SCAN single point with band energies, 17 runs (16 atoms, 448 k-points, spin-polarised): from 65 s (bands at 69 k-points) to 4.6 min (bands at 367 k-points) on 16 vCPUs, summing to 41 min.", "BoltzTraP2, band interpolation and Boltzmann transport, 5 runs (16 atoms): from 6 s (28 bands, 69 irreducible k-points) to 58 s (28 bands, 2,940 irreducible k-points) on 4 vCPUs, summing to 89 s.", "Together these used 11 vCPU-hours."]}}